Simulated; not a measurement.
{"formula": "Ba2YGaO5", "space_group": "P2_1/c", "property": "band gap", "method": {"name": "HSE06, without phonons or spin–orbit coupling, but for the values that name the coupling", "program": "dft", "known_error": "In our tests on crystals other than halides to which it gave 4 to 6 eV, HSE06 missed 14 measured band gaps by 0.4 eV on average, nearly always too narrow, and 28 edges of absorption by as much, either way."}, "structure": {"cell": {"a": 7.773, "b": 6.072, "c": 14.604, "beta": 120.36}, "sites": [["Ba", "4e", 0.1148, 0.2422, 0.1198], ["Ba", "4e", 0.3664, 0.7395, 0.349], ["Y", "4e", 0.1375, 0.2487, 0.3713], ["Ga", "4e", 0.3398, 0.7371, 0.083], ["O", "4e", 0.0252, 0.5461, 0.7727], ["O", "4e", 0.1639, 0.7348, 0.633], ["O", "4e", 0.2561, 0.5456, 0.479], ["O", "4e", 0.2868, 0.0382, 0.5192], ["O", "4e", 0.3905, 0.2351, 0.8246]], "relaxed_in": "r²SCAN", "starting_structure": "a guess, made by putting other elements into another crystal's structure, and relaxing or resizing it with learned potentials"}, "values": {"band_gap_eV": 5.2, "gap_type": "direct", "valence_top_at": "Γ", "conduction_bottom_at": "Γ", "least_direct_gap_eV": 5.2, "band_gap_with_spin_orbit_eV": 5.19}, "ground_state": {"method": "r²SCAN", "program": "dft", "energy_above_hull_meV_per_atom": 0, "band_gap_eV": 4.27, "magnetic_order": "none"}, "notes_on_the_results": {"notes": ["The gap with spin–orbit coupling is HSE06's, less the 0.01 eV that the coupling takes from the gap in r²SCAN on this structure."]}, "run_times": {"this_property": ["HSE06 single point with band energies (36 atoms, 12 k-points, bands at 7 k-points): 42 s on 16 vCPUs (AMD EPYC).", "r²SCAN+SOC single point with band energies (36 atoms, 18 k-points, with a search for the band edges over many further k-points): 52 s on 16 vCPUs (AMD EPYC).", "Together these used 25 vCPU-minutes.", "Of these, the runs added for a study of the band edges with spin–orbit coupling (methods run: r²SCAN+SOC) used 14 vCPU-minutes.", "A calculation may also rest on runs that weren't added for it."]}}